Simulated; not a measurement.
{"title": "Diffusion of Al through ordered Ta₄N₃, as an interstitial", "series": ["Al in conducting nitrides, between the sites", "Guests in ordered Ta₄N₃, between the sites"], "method": "Plane-wave PAW DFT in our DFT code, in a neutral periodic cell of the ideal crystal, of fixed size, at 0 K, with no zero-point energy or spin–orbit coupling. The learned potentials PET-MAD-S 1.6 and PET-OMat-S 1.0 proposed starting structures, and give none of the values. r²SCAN relaxed them with quicker settings: a 2×2×2 k-mesh, a smearing of 0.2 eV, coarser grids, larger cores for a host's late metals, and plane waves that fade out around 390 eV. r²SCAN's energies are single points at those structures, on a 6×6×6 mesh (interpolated from a coarser one) with that cutoff at 510 eV and a search for lower electronic and magnetic states, and are extrapolated from a smearing of 0.1 eV to none. PBEsol, RPBE and optB86b-vdW gave single points on the coarse mesh, with spin only where r²SCAN has moments and with those structures stretched to each one's own lattice, and take r²SCAN's correction for the mesh. HSE06 did likewise at r²SCAN's lattice, for r²SCAN's lowest form and highest saddle alone, though a hybrid on so coarse a mesh is unreliable in a conductor. Tantalum has 13 valence electrons.", "search": "As the barrier was high, each potential first led a narrow search of its own. Since a low form had been set aside, a wider search let a displaced atom go about 6.1 Å from the guest, in place of 4.7. That one is kept, and with the quicker settings its highest saddle lay 1.01 eV lower in r²SCAN. In it the potential found 40 forms and tried 219 paths between them. Over all the searches, r²SCAN made 97 relaxations, screened the saddles that could matter by single points, and made 67 climbing-image elastic bands, from bent starts. No saddle's vibrations were calculated. The search lets the guest push out a host atom that stays near, but adds no other defect to the ideal crystal. This is diffusion through the perfect lattice, while in a real film grain boundaries are often much faster.", "definitions": "The migration barrier is the highest saddle of the lowest path found on which the guest can travel without end, over the defect's lowest form. The highest saddle over the guest's own element is the solution energy plus the barrier. The guest comes from face-centred cubic Al. A relaxation volume is by how much the defect would swell the crystal at a fixed shape (which the bulk modulus also assumes), and directions are on the conventional cell's three axes.", "known_errors": "Interstitials' barriers in compounds haven't been checked against measurements. In tests, a final mesh 1.6 times as dense moved 9 barriers by 0.01 eV on average (0.4% of their size, and 0.03 eV at most), and 21 vacancies' formation energies by 0.03 eV on average (1.4% of their size, and 0.13 eV at most). Cells of twice the size moved 14 barriers by 0.09 eV on average (3.0% of their size, and 0.39 eV at most), and 12 vacancies' formation energies by 0.07 eV on average (2.3% of their size, and 0.29 eV at most). VASP in our DFT code's place moved 7 barriers by 0.01 eV on average (0.3% of their size, and 0.02 eV at most), and 4 vacancies' formation energies by 0.01 eV on average (0.3% of their size, and 0.02 eV at most). The search can miss a lower path or form. Of 53 routes that a test searched again, twice as hard and with other potentials, 4 ended with a saddle or a resting form over 0.1 eV lower, and 2 with one that much higher, by up to 23% of the barrier. ", "host": {"name": "ordered Ta₄N₃", "structure": "Nb₄N₃ type, which is rock salt with ordered vacancies on a quarter of the nitrogen sites", "space_group": "I4/mmm (139)", "r²SCAN lattice constants, Å": [4.381, 4.381, 8.578], "r²SCAN bulk modulus, GPa": 324, "supercell": "112 sites, at least 12.26 Å from their images", "formation energy, eV per atom": {"r²SCAN": -1.06, "PBEsol": -1.1, "RPBE": -0.75, "optB86b-vdW": -1.09}, "r²SCAN mean Bader charges, e": {"Ta": 1.41, "N": -1.89}}, "values": {"migration barrier, eV": {"r²SCAN": 2.83, "PBEsol": 3.26, "RPBE": 2.89, "optB86b-vdW": 3.12, "HSE06": 2.93}, "solution energy, eV": {"r²SCAN": 6.03, "PBEsol": 5.76, "RPBE": 5.65, "optB86b-vdW": 5.6}, "highest saddle over the guest's own element, eV": {"r²SCAN": 8.87, "PBEsol": 9.03, "RPBE": 8.54, "optB86b-vdW": 8.71}, "directions": "That barrier is for travel within the (0 0 1) plane or any equivalent.", "migration barrier in all three dimensions (an upper bound), eV": {"r²SCAN": 4.06, "PBEsol": 4.49, "RPBE": 3.92, "optB86b-vdW": 4.31}, "agreement": "r²SCAN, PBEsol, RPBE and optB86b-vdW put the migration barrier from 2.83 to 3.26 eV, a spread of 15% of r²SCAN's value."}, "rates": {"about": "Each is log₁₀ of a rate in s⁻¹, as ν exp(−E/kT) with that functional's energy. ν is 14 THz, the frequency in a sine-shaped well of the limiting hop's r²SCAN height, length and mass. That leaves out the entropy and the number of equivalent hops, which can add two or more decades, and an error of 0.1 eV is 0.75 decades at 400 °C.", "one interstitial's passages over the highest saddle": {"100 °C": {"r²SCAN": -25.1, "PBEsol": -30.9, "RPBE": -25.9, "optB86b-vdW": -29.0}, "400 °C": {"r²SCAN": -8.1, "PBEsol": -11.3, "RPBE": -8.5, "optB86b-vdW": -10.2}, "800 °C": {"r²SCAN": -0.2, "PBEsol": -2.2, "RPBE": -0.4, "optB86b-vdW": -1.5}}}, "the lowest form, in r²SCAN": {"form": "The guest lies off the sites, 1.99 Å from the nearest.", "guest's nearest atoms' distances, Å": {"Ta": [2.35, 2.35, 2.4, 2.4, 2.4, 2.4]}, "guest's Bader charge, e": 0.86, "guest's Bader volume, Å³": 8.2, "guest's moment, μB": 0.0, "relaxation volume, Å³": 14.3, "atoms around the guest (x y z from it, Å)": "Ta 0.03 -0.01 2.35; Ta 0.02 0.00 -2.35; Ta -2.40 0.00 0.00; Ta 0.01 2.40 0.00; Ta 0.01 -2.40 0.00; Ta 2.40 0.00 0.00; N -2.21 0.00 2.16; N -2.21 0.00 -2.16; N 0.01 2.22 2.16; N 0.01 2.22 -2.16; N 0.01 -2.23 2.15; N 0.01 -2.23 -2.16; N 2.24 0.00 2.15; N 2.23 0.00 -2.16; N -2.19 2.20 0.00; N -2.19 -2.20 0.00; N 2.21 2.20 0.00; N 2.21 -2.20 0.00"}, "the highest saddle, in r²SCAN": {"on a hop in which": "an atom of N moves 2.03 Å", "that atom's nearest atoms' distances, Å": {"Ta": [1.93, 1.94, 2.03, 2.09], "N": [2.44, 2.46]}, "guest's nearest atoms' distances, Å": {"Ta": [2.36, 2.39, 2.39, 2.42, 2.43, 2.45], "N": [2.83, 2.93, 3.03]}, "guest's Bader charge, e": 0.89, "guest's Bader volume, Å³": 8.3, "guest's moment, μB": 0.0, "relaxation volume, Å³": 21.0, "atoms around the guest (x y z from it, Å)": "Ta 0.42 -0.11 2.32; Ta 0.13 -2.38 -0.18; Ta -2.38 0.05 -0.27; Ta 0.10 0.00 -2.42; Ta 0.11 2.42 -0.22; Ta 2.43 0.06 -0.30; N -2.08 0.07 1.93; N 0.10 2.18 1.95; N -2.12 -2.16 -0.27; N -2.10 2.24 -0.24; N 2.48 0.10 1.85; N -2.12 0.04 -2.38; N 2.34 -2.16 -0.33; N 0.11 -2.18 -2.34; N 2.31 2.24 -0.23; N 0.11 2.23 -2.36; N 2.31 0.05 -2.40"}, "path": {"about": "Energies here are r²SCAN's with the quicker settings, over form A, which is the lowest with the final ones. These hops can be repeated without end, and each round advances the guest by 3.1 Å along [1 -1 0] on average.", "forms": {"A": {"energy, eV": 0.0, "form": "The guest lies off the sites, 1.99 Å from the nearest."}, "B": {"energy, eV": 2.43, "form": "The guest lies off the sites, 1.61 Å from the nearest. Empty or shared sites: Ta (1.6 Å from the guest), N (2.6 Å from the guest). An atom of Ta (2.4 Å from the guest) lies off the sites, 2.01 Å from an atom of N. An atom of N (2.9 Å from the guest) lies off the sites, 1.9 Å from an atom of Ta."}, "C": {"energy, eV": 0.71, "form": "The guest lies off the sites, 1.74 Å from the nearest. Empty or shared site: N (2.7 Å from the guest). An atom of N (4.9 Å from the guest) lies off the sites, 2.15 Å from an atom of Ta."}, "D": {"energy, eV": 2.05, "form": "The guest is on a site of N, 0.43 Å from its centre. An atom of N (3.5 Å from the guest) lies off the sites, 2.14 Å from an atom of Ta."}}, "hops": [{"from": "A", "to": "B", "in which": "an atom of N moves 1.62 Å", "top, eV": 2.71}, {"from": "B", "to": "C", "in which": "an atom of N moves 2.03 Å", "top, eV": 2.92}, {"from": "C", "to": "D", "in which": "the guest moves 2.51 Å", "top, eV": 2.86}, {"from": "D", "to": "C", "in which": "the guest moves 2.51 Å", "top, eV": 2.86}, {"from": "C", "to": "B", "in which": "an atom of N moves 2.03 Å", "top, eV": 2.92}, {"from": "B", "to": "A", "in which": "an atom of N moves 1.62 Å", "top, eV": 2.71}]}, "notes_on_the_results": {"doubts": ["In r²SCAN this ideal crystal would gain by forming vacancies at any chemical potentials, so a real one probably differs from it, and nothing is given for an equilibrium."]}, "run_times": ["r²SCAN relaxation of the perfect supercell, in our DFT code (112 atoms): 73 s on 16 vCPUs (AMD EPYC).", "r²SCAN single points at the full cutoff, on the fine mesh with a search for lower electronic states, and on the coarse mesh, in our DFT code, 7 runs (112 to 113 atoms): 1,028 to 2,541 s each on 16 vCPUs (AMD EPYC, Intel Xeon, Intel Xeon 6975P-C).", "single points in PBEsol, RPBE, optB86b-vdW, in our DFT code, 2 runs (112 to 113 atoms): 108 to 1,386 s each on 8 vCPUs (AMD EPYC).", "relaxations of a reference crystal or molecule in each functional, in our DFT code, 8 runs (1 to 7 atoms): 5 to 128 s each on 8 vCPUs (AMD EPYC, Intel Xeon).", "a search for forms and paths with the learned potential PET-MAD-S 1.6, which only proposes structures, 2 runs (113 atoms): 3,448 to 5,645 s each on 8 vCPUs (AMD EPYC).", "a stretch of the search for the lowest path, which is many r²SCAN relaxations and elastic bands, in our DFT code, 19 runs (113 atoms): 2 to 6,425 s each on 16 vCPUs (AMD EPYC, Intel Xeon).", "a search for forms and paths with the learned potential PET-OMat-S 1.0, which only proposes structures (113 atoms): 2,205 s on 8 vCPUs (AMD EPYC).", "r²SCAN single points at the full cutoff, on the fine mesh with a search for lower electronic states, and on the coarse mesh, in our DFT code (113 atoms): 668 s on 32 vCPUs (AMD EPYC).", "single points in HSE06, in our DFT code (113 atoms): 56 s on one H100."]}